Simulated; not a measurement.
{"material": "P-1 In₄Sn₃O₁₂(001) on R-3 Y₆WO₁₂(10-11)", "family": "junctions of semiconductors and insulators", "design": {"substrate": "Y6WO12", "film": "In4Sn3O12", "fit": 1}, "method": "One abrupt interface between two stoichiometric slabs in vacuum, at 0 K, with the film strained to the substrate. Indices are on the axes of each space group's standard setting. Each crystal was relaxed beforehand in r²SCAN+rVV10 in VASP. The learned potential PET-MAD ranked its faces and endings, and with D3 chose the arrangement, and but for magnetic metals and some other magnets set the film's thinning and inner displacements and each slab's far face, which DFT holds as they are. r²SCAN+rVV10 in our DFT code (PAW, 480 eV, dipole correction) relaxed up to 6 Å on each side of the interface, and the same atoms of each slab alone, for up to three pairs of endings. The values are those of the pair with the highest work of separation less the cost of its two cuts, which is the potential's less what the bare slabs gain in DFT. Band edges are those of the unstrained bulk crystals in HSE06, plus any spin–orbit shift from r²SCAN in VASP, lined up by the atoms' potentials in each slab's middle, and followed to the interface along any field there.", "check_against_measurements": {"summary": "The valence offsets were compared with published measurements on 103 pairs, whatever face was measured, and the conduction offsets on 40, many of them derived from measured gaps. They were 0.91 and 0.93 eV off (root mean square). Half of the valence offsets were within 0.38 eV, but 19 missed by over 1 eV, and the worst by 3.9 eV. Sorted afterwards, those with a face that is said to be made neutral by a partly filled plane, or with a warning of a field, did no better than predicting no change, and those with a gap of over 6 eV were about 1.2 eV off. The work and the dipole are unchecked. About a fifth of the library was added after this comparison: most of its magnets, ordered alloys and semimetals, every crystal of over 24 atoms, and those with Pr, Nd or a noble gas.", "properties": {"valence offset": {"bar": "missed, with a mean error in a change of 0.92 eV, against a bar of 0.35 and 1.76 for predicting no change", "least_change_taken_as_resolved": "0.95 eV"}, "conduction offset": {"bar": "missed, with a mean error in a change of 0.70 eV, against a bar of 0.35 and 1.42 for predicting no change", "least_change_taken_as_resolved": "0.95 eV"}}}, "warnings": ["Only those faces of In₄Sn₃O₁₂ that have small cells were tried, so it may have one of lower energy.", "In₄Sn₃O₁₂ is an ordered cell, which stands for a crystal whose mixed atoms are usually disordered.", "Nothing tests how far the two crystals would react in time, or whether this interface could be grown. Other faces, endings or oxygen contents can give very different values."], "substrate": {"formula": "Y6WO12", "space_group": "R-3", "lattice_lengths_A": [9.737, 9.737, 9.293], "face": "(10-11)", "cells_in_the_ending": 1, "outer_planes_before_relaxing": "YO, YO₂ at 0.7 Å, YO₂ at 1.8 Å, YO at 2.5 Å", "on_the_relaxed_bare_face": "each element's outermost atom lies at a depth of 0.0 Å for O, 0.1 Å for Y and 4.3 Å for W", "hse06_gap_eV": 4.42, "r2scan_rvv10_gap_without_spin_orbit_coupling_eV": 3.46, "spin_orbit_coupling_included": true, "bare_ionisation_energy_eV": 5.28, "bare_electron_affinity_eV": 0.86}, "film": {"formula": "In4Sn3O12", "space_group": "P-1", "lattice_lengths_A": [6.178, 6.266, 12.492], "face": "(001)", "cells_in_the_ending": 1, "outer_planes_before_relaxing": "InO₂, SnO at 0.7 Å, O at 1.5 Å, InO at 1.9 Å", "on_the_relaxed_bare_face": "each element's outermost atom lies at a depth of 0.0 Å for O, 0.4 Å for In and 1.2 Å for Sn", "note": "The lattice lengths are the unstrained crystal's, and the bare levels the strained film's.", "hse06_gap_eV": 2.78, "r2scan_rvv10_gap_without_spin_orbit_coupling_eV": 1.78, "spin_orbit_coupling_included": true, "bare_ionisation_energy_eV": 8.31, "bare_electron_affinity_eV": 5.53}, "fit": "1 cell of In₄Sn₃O₁₂(001) on 1 of Y₆WO₁₂(10-11), with [100] along [1-10-1], in 40.7 Å² and 133 atoms; the film is strained by +4.2% and +2.3% in the plane and −3.1% along its normal", "values": {"valence_offset_eV": -0.5, "conduction_offset_eV": -2.14, "work_of_separation_J_per_m2": 3.4, "shortest_distance_across_A": 2.05, "interface_dipole_eV": 2.53, "alignment": "staggered (type II), with the lower conduction edge in In₄Sn₃O₁₂ and the higher valence edge in Y₆WO₁₂"}, "standard_errors": {}, "definitions": {"valence_offset_eV": "The film's valence edge less the substrate's.", "conduction_offset_eV": "The film's conduction edge less the substrate's.", "work_of_separation_J_per_m2": "The energy to part the interface into two relaxed slabs, with the film still strained.", "shortest_distance_across_A": "The shortest distance between an atom of the substrate and one of the film.", "interface_dipole_eV": "How far joining raises the film's levels against the substrate's, from where a common vacuum level puts them."}, "search": ["the learned potential PET-MAD, with D3's dispersion, relaxed 108 placings of 9 pairs of endings, and has a work of separation of 3.45 J/m² for this one", "Y₆WO₁₂ ends, before relaxing and in one cell of its face, in YO, YO₂ at 0.7 Å, YO₂ at 1.8 Å, YO at 2.5 Å", "In₄Sn₃O₁₂ ends, before relaxing and in one cell of its face, in InO₂, SnO at 0.7 Å, O at 1.5 Å, InO at 1.9 Å"], "other_endings": ["in the same DFT with Y₆WO₁₂ ending in YO₂, YO at 0.8 Å, YO at 1.7 Å, O₂ at 2.4 Å, which ranks 0.18 J/m² behind: valence offset +0.01 eV, conduction offset −1.62 eV, dipole +1.15 eV and work of separation 3.06 J/m², with a bare ionisation energy of 7.17 eV for Y₆WO₁₂ and In–O nearest across (its joined cell's furthest atom, of O, moved 0.26 Å)", "in the same DFT with Y₆WO₁₂ ending in YO₂, YO at 0.8 Å, YO at 1.7 Å, O₂ at 2.4 Å and In₄Sn₃O₁₂ ending in SnO₂, InO at 0.6 Å, O at 1.4 Å, InO at 1.9 Å, which ranks 0.22 J/m² behind: valence offset +0.31 eV, conduction offset −1.33 eV, dipole +1.25 eV and work of separation 2.93 J/m², with a bare ionisation energy of 7.17 eV for Y₆WO₁₂, a bare ionisation energy of 8.12 eV for In₄Sn₃O₁₂ and Sn–O nearest across (its joined cell's furthest atom, of O, moved 0.39 Å)"], "bonding": "shortest distance across 2.05 Å (Sn–O, the film's atom first); contacts within 1.17 times their covalent radii and 0.7 Å of both atoms' shortest: Sn–O 2.5 per nm² at 2.05 Å, In–O 4.9 per nm² at 2.10–2.32 Å, O–Y 9.8 per nm² at 2.25–2.37 Å", "structure": {"cell_A": [[6.418, 0.0, 0.0], [-0.967, 6.345, 0.0], [0.0, 0.0, 56.0]], "symbols": "O Y O O W O O Y O O Y Y O O O O Y Y O O Y O O W O O Y O O Y Y O O O O Y Y O O Y O O W O O Y O O Y Y O O O O Y Y O O O In Sn O O In O O Sn O O In O In O Sn O O O O Sn O In O In O O Sn O O In O O Sn In O O O O In Sn O O In O O Sn O O In O In O Sn O O O O Sn O In O In O O Sn O O In O O Sn In O O", "substrate_atoms": 57, "positions_from_the_learned_potential_A": [[5.46, 5.7, 7.18], [4.64, 0.21, 7.55], [3.87, 2.61, 7.45], [2.25, 1.04, 8.59], [2.55, 2.84, 8.65], [2.63, 4.83, 8.58], [0.69, 3.16, 8.79], [0.17, 5.49, 9.0], [5.54, 0.44, 9.44], [3.3, 2.87, 10.32], [5.65, 2.38, 10.42], [3.5, 5.38, 10.82], [5.54, 4.53, 10.87], [1.4, 6.01, 11.09], [4.67, 0.99, 11.97], [0.58, 2.51, 12.12], [2.55, 1.58, 12.23], [0.58, 4.65, 12.7], [2.96, 4.23, 12.81], [1.27, 0.29, 13.55], [5.77, 1.46, 13.76], [5.38, 3.81, 14.2], [3.3, 2.18, 14.46], [3.52, 4.09, 14.66], [3.74, 6.01, 14.86], [1.66, 4.38, 15.12], [2.23, 0.38, 15.55], [0.31, 1.55, 15.76], [4.08, 3.96, 16.5], [0.04, 3.54, 16.61], [5.48, 0.18, 17.09], [0.1, 5.68, 17.21], [3.37, 0.83, 17.35], [5.6, 2.14, 18.2], [1.49, 3.64, 18.35], [3.49, 2.79, 18.47], [1.55, 5.78, 18.94], [3.92, 5.35, 19.05], [2.24, 1.42, 19.8], [0.31, 2.59, 20.02], [-0.08, 4.94, 20.39], [4.28, 3.31, 20.68], [4.5, 5.22, 20.91], [5.66, 0.78, 21.11], [2.65, 5.49, 21.38], [3.2, 1.52, 21.8], [1.27, 2.67, 22.0], [5.1, 5.06, 22.74], [1.08, 4.63, 22.94], [0.01, 1.28, 23.38], [2.04, 0.45, 23.45], [4.33, 2.04, 23.59], [0.24, 3.18, 24.49], [2.45, 4.76, 24.67], [4.51, 4.0, 24.74], [3.48, 0.62, 25.16], [5.71, 0.12, 25.29], [5.34, 6.21, 48.82], [2.66, 4.78, 48.49], [0.71, 5.47, 48.4], [2.55, 2.94, 47.63], [0.56, 3.15, 48.07], [2.94, 0.96, 47.53], [4.06, 5.99, 47.26], [4.21, 3.68, 46.66], [0.17, 5.26, 46.34], [-0.25, 3.25, 46.18], [5.75, 1.27, 45.87], [1.77, 2.75, 45.69], [2.15, 0.53, 45.43], [3.06, 5.74, 45.26], [3.29, 3.75, 44.43], [5.47, 3.52, 44.28], [5.19, 0.71, 43.96], [0.84, 0.08, 43.84], [3.33, 1.61, 43.79], [1.64, 3.73, 42.87], [4.13, 5.25, 42.83], [-0.22, 4.63, 42.73], [5.89, 1.73, 42.31], [1.69, 1.62, 42.18], [0.96, 5.96, 41.49], [2.87, 4.74, 41.21], [3.14, 2.54, 40.89], [5.56, 4.03, 40.85], [5.11, 2.02, 40.43], [3.83, 6.34, 40.08], [0.71, 1.63, 39.89], [-0.05, 5.72, 39.62], [1.81, 4.43, 39.34], [4.28, 2.31, 38.58], [2.14, 2.53, 38.61], [3.14, 5.88, 38.08], [2.18, 0.48, 37.93], [5.29, 5.3, 37.9], [2.93, 3.91, 37.06], [0.6, 2.38, 37.03], [5.09, 3.33, 36.88], [0.63, 0.33, 36.35], [4.91, 0.56, 36.38], [-0.01, 4.78, 35.62], [1.86, 3.49, 35.33], [2.07, 1.23, 35.08], [4.39, 2.87, 34.88], [4.07, 0.84, 34.53], [2.66, 5.17, 34.11], [6.05, 0.32, 34.07], [5.35, 4.47, 33.75], [0.84, 3.25, 33.47], [1.08, 1.24, 32.78], [3.29, 1.14, 32.65], [2.02, 4.57, 32.22], [4.09, 3.95, 32.13], [0.17, 5.48, 32.09], [5.9, 1.26, 31.13], [1.94, 2.8, 31.1], [4.04, 2.16, 31.05], [2.75, 5.63, 30.64], [4.96, 5.49, 30.52], [5.24, 3.49, 29.76], [0.73, 2.34, 29.45], [1.0, 0.01, 29.2], [3.41, 1.6, 29.16], [2.02, 5.96, 28.76], [1.88, 3.92, 28.35], [3.97, 5.65, 28.25], [4.09, 3.34, 27.98], [0.09, 1.95, 27.47], [1.24, 6.19, 26.84], [-0.81, 6.32, 27.16], [1.23, 3.59, 26.3], [5.62, 4.32, 26.74], [3.25, 2.64, 26.2]], "relaxed_positions_A": [[5.46, 5.7, 7.18], [4.64, 0.21, 7.55], [3.87, 2.61, 7.45], [2.25, 1.04, 8.59], [2.55, 2.84, 8.65], [2.63, 4.83, 8.58], [0.69, 3.16, 8.79], [0.17, 5.49, 9.0], [5.54, 0.44, 9.44], [3.3, 2.87, 10.32], [5.65, 2.38, 10.42], [3.5, 5.38, 10.82], [5.54, 4.53, 10.87], [1.4, 6.01, 11.09], [4.67, 0.99, 11.97], [0.58, 2.51, 12.12], [2.55, 1.58, 12.23], [0.58, 4.65, 12.7], [2.96, 4.23, 12.81], [1.27, 0.29, 13.55], [5.77, 1.46, 13.76], [5.38, 3.81, 14.2], [3.3, 2.18, 14.46], [3.52, 4.09, 14.66], [3.74, 6.01, 14.86], [1.66, 4.38, 15.12], [2.23, 0.38, 15.55], [0.31, 1.55, 15.76], [4.08, 3.96, 16.5], [0.04, 3.54, 16.61], [5.48, 0.18, 17.09], [0.1, 5.68, 17.21], [3.37, 0.83, 17.35], [5.6, 2.14, 18.2], [1.49, 3.64, 18.35], [3.49, 2.79, 18.47], [1.55, 5.78, 18.94], [3.92, 5.35, 19.05], [2.24, 1.42, 19.8], [0.31, 2.59, 20.01], [-0.08, 4.94, 20.41], [4.27, 3.31, 20.69], [4.5, 5.22, 20.89], [5.66, 0.78, 21.11], [2.65, 5.5, 21.39], [3.2, 1.51, 21.79], [1.27, 2.67, 22.0], [5.1, 5.07, 22.74], [1.06, 4.63, 22.91], [0.01, 1.27, 23.36], [2.04, 0.46, 23.45], [4.33, 2.04, 23.59], [0.23, 3.18, 24.49], [2.44, 4.77, 24.66], [4.51, 4.0, 24.71], [3.48, 0.62, 25.14], [5.71, 0.12, 25.29], [5.34, 6.2, 48.82], [2.65, 4.76, 48.48], [0.7, 5.46, 48.39], [2.55, 2.93, 47.62], [0.56, 3.14, 48.06], [2.93, 0.95, 47.52], [4.05, 5.97, 47.25], [4.2, 3.66, 46.65], [0.17, 5.25, 46.33], [-0.26, 3.24, 46.17], [5.74, 1.26, 45.86], [1.77, 2.73, 45.68], [2.15, 0.52, 45.42], [3.05, 5.73, 45.25], [3.28, 3.74, 44.42], [5.46, 3.51, 44.27], [5.19, 0.7, 43.95], [0.83, 0.07, 43.83], [3.32, 1.6, 43.78], [1.63, 3.71, 42.86], [4.12, 5.24, 42.82], [-0.22, 4.62, 42.73], [5.89, 1.71, 42.3], [1.68, 1.61, 42.17], [0.96, 5.95, 41.48], [2.86, 4.72, 41.2], [3.14, 2.53, 40.88], [5.55, 4.02, 40.84], [5.11, 2.01, 40.42], [3.82, 6.33, 40.07], [0.7, 1.62, 39.88], [-0.06, 5.7, 39.61], [1.81, 4.42, 39.33], [4.27, 2.29, 38.57], [2.14, 2.52, 38.6], [3.13, 5.87, 38.07], [2.17, 0.47, 37.92], [5.29, 5.28, 37.9], [2.92, 3.9, 37.05], [0.59, 2.37, 37.02], [5.08, 3.31, 36.87], [0.62, 0.32, 36.34], [4.9, 0.55, 36.37], [-0.02, 4.76, 35.61], [1.86, 3.48, 35.32], [2.06, 1.22, 35.07], [4.38, 2.86, 34.87], [4.07, 0.82, 34.52], [2.66, 5.16, 34.1], [6.04, 0.31, 34.06], [5.35, 4.46, 33.74], [0.83, 3.24, 33.46], [1.08, 1.23, 32.77], [3.29, 1.13, 32.64], [2.01, 4.56, 32.21], [4.09, 3.94, 32.12], [0.16, 5.47, 32.08], [5.89, 1.24, 31.15], [1.93, 2.79, 31.1], [4.04, 2.15, 31.04], [2.74, 5.62, 30.65], [4.95, 5.49, 30.49], [5.25, 3.48, 29.77], [0.75, 2.33, 29.43], [1.02, 0.02, 29.2], [3.42, 1.59, 29.17], [2.02, 5.95, 28.76], [1.88, 3.92, 28.35], [3.99, 5.65, 28.28], [4.14, 3.3, 27.96], [0.03, 1.95, 27.48], [1.25, 6.21, 26.85], [-0.82, 6.32, 27.15], [1.24, 3.6, 26.28], [5.63, 4.33, 26.73], [3.25, 2.64, 26.2]], "largest_force_eV_per_A": 0.016}, "run_times": ["structure search with the learned potential PET-MAD and D3 (133 atoms): 696 s on 16 vCPUs (AMD EPYC).", "r²SCAN+rVV10 potentials and edges of a bulk crystal in our DFT code, 2 runs (19 to 38 atoms): 6 to 14 s each on 16 vCPUs (AMD EPYC, Intel Xeon).", "HSE06 band edges of a bulk crystal in our DFT code, 2 runs (19 to 38 atoms): 8 to 17 s each on 60 vCPUs (AMD EPYC).", "r²SCAN+rVV10 relaxation of a slab in our DFT code, 7 runs (57 to 133 atoms): 61 to 1,804 s each on 16 vCPUs (AMD EPYC, Intel Xeon).", "r²SCAN+rVV10 single point of a slab in our DFT code, 7 runs (57 to 133 atoms): 49 to 277 s each on 16 vCPUs (Intel Xeon)."]}